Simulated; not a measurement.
{"reaction": "Ga(CH3)3 + HCOOH → Ga(HCOO)(CH3)2 + CH4", "what": "Protolysis in the gas: the HCOO of HCOOH takes the place of CH3 on Ga, and that leaves with its H.", "abbreviations": {"HCOO": "formate"}, "about": "One reaction of two uncharged molecules in the gas. The first is a precursor for atomic layer or chemical vapour deposition, a fragment of one or the product of its earlier exchanges, and the other a co-reactant, etchant, by-product or radical that it may meet. Such reactions run where doses overlap, and are only analogues of those on a surface. The reaction was listed by rule, so the same pair may react faster in another way, and its molecules may never have been made. Each is taken as a monomer, though some, such as BH3 and many of Al's, dimerise. Formulas show which atoms are joined, and no multiple bonds.", "method": {"program": "PySCF 2.15.1, in Gaussian basis sets with density fitting. Elements beyond Kr have scalar-relativistic core potentials, and lighter ones no relativity.", "search": "The learned potential OrbMol-v2 searched each molecule's shapes, conformers and spins. It sought the path from random guesses with the bonds half made, and by drawing the free molecules together, and followed each saddle down on both sides. Isomers of one complex are taken to interconvert freely.", "structures": "The lowest few forms of each molecule and the lowest path's saddles were relaxed in ωB97X-D3(BJ), in def2-TZVP with def2-SVP on C and H. So were that path's intermediates, and the reactants' complex and the deepest one where the potential binds them by over 34 kJ/mol, in one whole spin. That functional also gave the harmonic vibrations (by finite differences), the dipoles, the Mayer bond orders and the Hirshfeld charges, whose free atoms are spherical, spin-restricted Hartree–Fock ones.", "energies": "Single points on those structures in def2-TZVPD, with no counterpoise correction. ωB97M-V is the main method, and each molecule has the spin that is lowest in it. Open shells are unrestricted, and so is a singlet saddle, pair's complex or molecule with a partly filled d shell, where ωB97X-D3(BJ) finds that lower. Those states were tested for stability only in that functional, from which the others start. The d⁰ molecules of Cr, Ru and Os were tested too, unless a doubt says otherwise, but are taken as open shells only where all four functionals prefer that by 8 kJ/mol or more, since exact exchange favours it. Other singlet molecules are restricted and untested. r²SCAN has no exact exchange, and usually puts barriers too low. Spin–orbit coupling is left out, but for the levels of free O, OH and halogen atoms, which are from separate first-order PBE0 runs in our DFT code.", "CCSD(T)": "On restricted Hartree–Fock orbitals with a frozen core, in def2-TZVPP, plus MP2's change on going to def2-QZVPP. It isn't extrapolated to a complete basis. Transition metals' outer s and p shells, and the d shells of Ga to Br and In to I, are correlated in these valence bases with no counterpoise correction, which overbinds their saddles and complexes (by up to 26 kJ/mol, or 39%, in a few tests in MP2).", "thermal_terms": "Ideal gases at 1 bar, of rigid rotors with unscaled harmonic vibrations, each in one conformer. The entropy of modes under about 100 cm⁻¹ is damped by Grimme's formula. All the methods share these terms.", "rates": "Transition-state theory from the free reactants over each saddle, with Eckart's tunnelling. That is in series with their meeting, as hard spheres 5 Å across, and with the products' parting, by detailed balance with such a meeting (or for a single product, with its falling apart at kT/h). They're forward rates, in the limit of high pressure, with any complex in a steady state. An error of 10 kJ/mol changes one eightfold at 300 °C. The shared entropies' error can be tenfold too, and isn't in the spread."}, "known_errors": ["Against measurements on small molecules, ωB97M-V missed three of our five marks. Its reaction enthalpies are off by 7 kJ/mol on average (8%) in 27 cases with no transition metal, which passed, and by 20 (24%) in 14 with one, which missed. Its 16 rates of abstraction are off threefold on average, which passed. Its 12 other rates are off twentyfold, and their changes between like cases by 106%, which missed. The worst are its only two of transition metals: Ti(NMe2)4 with NH3 is ten million times too slow, for no known reason, and Fe(CO)4 with H2, which changes spin, 20,000 times too fast. Its 20 activation energies are off by 7 kJ/mol (42%), which missed. In that order CCSD(T), which lacks that Ti case, is off by 6%, 16%, elevenfold, eightfold and 21%. Four more cases have no calculated rate. Nearly all the rates are of silanes and germanes, and none is of Mo, W, Ru, Rh or Ir, nor of an exchange between centres, a silylation, an addition to an oxo or a transfer of O.", "In 47 random cases with a rate, most of them small, a separate search from other random starts gave one over ten times higher in 1 (2%), by 300,000 times, and over ten times lower in 2.", "DFT refines only the potential's lowest saddle for a stage, unless that fails. "], "molecules": {"Ga(CH3)3": {"spin": "singlet", "reacting_bonds": ["Ga–C 1.97 Å, order 1.03"], "charges_e": ["Ga +0.52"], "dipole_D": 0.0, "symmetry_number": 6}, "HCOOH": {"spin": "singlet", "reacting_bonds": ["H–O 0.97 Å, order 0.95"], "dipole_D": 1.52, "symmetry_number": 1}, "Ga(HCOO)(CH3)2": {"spin": "singlet", "reacting_bonds": ["Ga–O 2.05 Å, order 0.49; summed over that group's 2 donor atoms, 0.98"], "charges_e": ["Ga +0.54"], "dipole_D": 0.29, "symmetry_number": 2}, "CH4": {"spin": "singlet", "reacting_bonds": ["H–C 1.10 Å, order 1.00"], "dipole_D": 0.0, "symmetry_number": 12}}, "reaction_enthalpy_at_298_K_kJ_mol": {"ωB97M-V": -156.3, "PW6B95-D3(BJ)": -159.9, "PBE0-D3(BJ)": -150.9, "r²SCAN-D4": -164.0, "CCSD(T)": -158.4, "range": "13.1 kJ/mol, 8% of their mean size", "signs": "agree"}, "of_which_zero_point_kJ_mol": 1.0, "reaction_entropy_at_298_K_J_mol_K": -41.2, "ωB97M-V_reaction_free_energy_at_1_bar_kJ_mol": {"100 °C": -141.2, "200 °C": -137.5, "300 °C": -133.8, "400 °C": -130.0}, "paths": [{"whole_spin": "singlet", "tries": 128, "path": "The lowest found. A lower one may exist.", "stages": [{"saddle_between": "the reactants' complex and the products' complex, by descents on the potential, whose saddle is like this one", "imaginary_mode_cm-1": "1158i", "enthalpy_over_the_free_reactants_at_298_K_kJ_mol": {"ωB97M-V": -27.4, "PW6B95-D3(BJ)": -23.7, "PBE0-D3(BJ)": -35.9, "r²SCAN-D4": -49.0, "CCSD(T)": -26.8, "range": "25.3 kJ/mol, 78% of their mean size", "signs": "agree"}, "of_which_zero_point_kJ_mol": -2.6, "entropy_at_298_K_J_mol_K": -177.4, "parting": ["Ga–C 2.16 Å, order 0.60", "H–O 1.21 Å, order 0.49"], "forming": ["Ga–O 2.02 Å, order 0.48; summed over that group's 2 donor atoms, 0.50", "H–C 1.44 Å, order 0.44"], "charge_on_the_first_reactants_atoms_e": 0.03, "structure_Å": "Ga 0.00 0.00 0.00; C -0.27 -0.49 1.88; H -0.74 0.33 2.44; H 0.69 -0.73 2.38; H -0.92 -1.38 1.97; C 1.07 1.87 -0.08; H 1.31 2.14 -1.12; H 1.90 1.26 0.30; H 1.12 2.79 0.53; C 0.71 -1.05 -1.50; H 0.19 -2.01 -1.60; H 1.79 -1.26 -1.35; H 0.60 -0.50 -2.45; O -1.87 0.50 -0.59; C -2.23 1.68 -0.36; H -3.28 1.96 -0.57; O -1.46 2.58 0.09; H -0.34 2.13 0.09"}], "lowest_complexes_found": [{"what": "the reactants' complex", "enthalpy_over_the_free_reactants_at_298_K_kJ_mol": {"ωB97M-V": -49.9, "PW6B95-D3(BJ)": -43.8, "PBE0-D3(BJ)": -48.5, "r²SCAN-D4": -55.0, "range": "11.2 kJ/mol, 23% of their mean size", "signs": "agree"}, "entropy_at_298_K_J_mol_K": -157.8, "parting": ["Ga–C 2.02 Å, order 0.91", "H–O 0.99 Å, order 0.90"], "forming": ["Ga–O 2.20 Å, order 0.27", "H–C 2.05 Å, order 0.10"], "charge_on_the_first_reactants_atoms_e": -0.16}]}], "rates": {"°C": [100, 200, 300, 400], "log10_rate_constant_cm3_per_molecule_and_s": {"ωB97M-V": [-11.8, -12.4, -12.7, -12.9], "PW6B95-D3(BJ)": [-12.3, -12.8, -13.0, -13.1], "PBE0-D3(BJ)": [-10.6, -11.4, -11.9, -12.2], "r²SCAN-D4": [-9.5, -10.1, -10.7, -11.2], "CCSD(T)": [-11.9, -12.4, -12.7, -12.9], "range": [2.8, 2.7, 2.3, 1.9]}, "ωB97M-V_log10_chance_per_collision": [-2.4, -3.0, -3.3, -3.6], "ωB97M-V_limited_at_300_°C_by": "a saddle", "ωB97M-V_tunnelling_factor_at_the_highest_saddle": [1.0, 1.0, 1.0, 1.0]}, "doubts": ["Some of these results are doubtful; see the notes after them."], "notes_on_the_results": {"doubts": ["Its highest saddle lies below the free reactants in electronic energy, where transition-state theory overstates the rate. No barrier was sought on the way into the complex before it."]}, "run_times": ["search over shapes, conformers and spins, with the learned potential OrbMol-v2, 4 runs (5 to 13 atoms): 9 to 35 s each on 4 vCPUs (AMD EPYC, Intel Xeon).", "ωB97X-D3(BJ) relaxations and vibrations, and single points in four functionals, in PySCF, 3 runs (5 to 13 atoms): 15 to 341 s each on 4 vCPUs (AMD EPYC, Intel Xeon).", "ωB97X-D3(BJ) relaxations and vibrations, and single points in four functionals, in PySCF (13 atoms): 343 s on 8 vCPUs (Intel Xeon).", "search for a reaction's path, with the learned potential OrbMol-v2, 2 runs (18 atoms): 445 to 456 s each on 16 vCPUs (AMD EPYC).", "ωB97X-D3(BJ) saddle search and vibrations, and single points in four functionals, in PySCF (18 atoms): 855 s on 8 vCPUs (AMD EPYC).", "ωB97X-D3(BJ) relaxation of a complex, its vibrations, and single points in four functionals, in PySCF (18 atoms): 814 s on 8 vCPUs (AMD EPYC).", "CCSD(T) in a triple-zeta basis, and MP2 in that and a quadruple-zeta one, in PySCF (18 atoms): 2,825 s on 32 vCPUs (AMD EPYC).", "CCSD(T) in a triple-zeta basis, and MP2 in that and a quadruple-zeta one, in PySCF (13 atoms): 567 s on 8 vCPUs (Intel Xeon).", "CCSD(T) in a triple-zeta basis, and MP2 in that and a quadruple-zeta one, in PySCF, 2 runs (5 atoms): 7 to 26 s each on 4 vCPUs (AMD EPYC).", "CCSD(T) in a triple-zeta basis, and MP2 in that and a quadruple-zeta one, in PySCF (13 atoms): 1,014 s on 16 vCPUs (AMD EPYC)."]}